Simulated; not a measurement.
{"material": "I4/mmm Ba₂HfS₄(001) on P-31m CdAs₂O₆(10-12)", "family": "junctions of semiconductors and insulators", "design": {"substrate": "CdAs2O6", "film": "Ba2HfS4", "fit": 1}, "method": "One abrupt interface between two stoichiometric slabs in vacuum, at 0 K, with the film strained to the substrate. Indices are on the axes of each space group's standard setting. Each crystal was relaxed beforehand in r²SCAN+rVV10 in VASP. The learned potential PET-MAD ranked its faces and endings, and with D3 chose the arrangement, and but for magnetic metals and some other magnets set the film's thinning and inner displacements and each slab's far face, which DFT holds as they are. r²SCAN+rVV10 in our DFT code (PAW, 480 eV, dipole correction) relaxed up to 6 Å on each side of the interface, and the same atoms of each slab alone, for up to three pairs of endings. The values are those of the pair with the highest work of separation less the cost of its two cuts, which is the potential's less what the bare slabs gain in DFT. Band edges are those of the unstrained bulk crystals in HSE06, plus any spin–orbit shift from r²SCAN in VASP, lined up by the atoms' potentials in each slab's middle, and followed to the interface along any field there.", "check_against_measurements": {"summary": "The valence offsets were compared with published measurements on 103 pairs, whatever face was measured, and the conduction offsets on 40, many of them derived from measured gaps. They were 0.91 and 0.93 eV off (root mean square). Half of the valence offsets were within 0.38 eV, but 19 missed by over 1 eV, and the worst by 3.9 eV. Sorted afterwards, those with a face that is said to be made neutral by a partly filled plane, or with a warning of a field, did no better than predicting no change, and those with a gap of over 6 eV were about 1.2 eV off. The work and the dipole are unchecked. About a fifth of the library was added after this comparison: most of its magnets, ordered alloys and semimetals, every crystal of over 24 atoms, and those with Pr, Nd or a noble gas.", "properties": {"valence offset": {"bar": "missed, with a mean error in a change of 0.92 eV, against a bar of 0.35 and 1.76 for predicting no change", "least_change_taken_as_resolved": "0.95 eV"}, "conduction offset": {"bar": "missed, with a mean error in a change of 0.70 eV, against a bar of 0.35 and 1.42 for predicting no change", "least_change_taken_as_resolved": "0.95 eV"}}}, "known_limit": "Our DFT code often warns that a k-mesh, which is shifted off Γ, lacks the crystal's symmetry. For 107 bulk crystals with that warning, the HSE06 gaps were within 0.1 eV of VASP's. Its effect on the slabs is untested.", "warnings": ["Nothing tests how far the two crystals would react in time, or whether this interface could be grown. Other faces, endings or oxygen contents can give very different values."], "substrate": {"formula": "CdAs2O6", "space_group": "P-31m", "lattice_lengths_A": [4.844, 4.844, 4.877], "face": "(10-12)", "cells_in_the_ending": 1, "outer_planes_before_relaxing": "AsO, O at 0.5 Å, CdO₂ at 0.9 Å, AsO at 1.5 Å", "on_the_relaxed_bare_face": "each element's outermost atom lies at a depth of 0.0 Å for O, 0.7 Å for As and 1.0 Å for Cd", "hse06_gap_eV": 4.22, "r2scan_rvv10_gap_without_spin_orbit_coupling_eV": 3.05, "spin_orbit_coupling_included": true, "bare_ionisation_energy_eV": 9.16, "bare_electron_affinity_eV": 4.94}, "film": {"formula": "Ba2HfS4", "space_group": "I4/mmm", "lattice_lengths_A": [4.922, 4.922, 15.737], "face": "(001)", "cells_in_the_ending": 1, "outer_planes_before_relaxing": "S, Ba at 0.3 Å, HfS₂ at 2.6 Å", "on_the_relaxed_bare_face": "each element's outermost atom lies at a depth of 0.0 Å for S, 0.4 Å for Ba and 2.5 Å for Hf", "note": "The lattice lengths are the unstrained crystal's, and the bare levels the strained film's.", "hse06_gap_eV": 1.62, "r2scan_rvv10_gap_without_spin_orbit_coupling_eV": 1.15, "spin_orbit_coupling_included": true, "bare_ionisation_energy_eV": 4.83, "bare_electron_affinity_eV": 3.2}, "fit": "2 cells of Ba₂HfS₄(001) on 1 of CdAs₂O₆(10-12), with [010] along [1-210], in 47.0 Å² and 123 atoms; the film is strained by −1.4% and −1.6% in the plane and +1.0% along its normal", "values": {"valence_offset_eV": 1.83, "conduction_offset_eV": -0.77, "work_of_separation_J_per_m2": 1.16, "shortest_distance_across_A": 2.25, "interface_dipole_eV": -2.51, "alignment": "straddling (type I), with the lower conduction edge in Ba₂HfS₄ and the higher valence edge in Ba₂HfS₄"}, "standard_errors": {}, "definitions": {"valence_offset_eV": "The film's valence edge less the substrate's.", "conduction_offset_eV": "The film's conduction edge less the substrate's.", "work_of_separation_J_per_m2": "The energy to part the interface into two relaxed slabs, with the film still strained.", "shortest_distance_across_A": "The shortest distance between an atom of the substrate and one of the film.", "interface_dipole_eV": "How far joining raises the film's levels against the substrate's, from where a common vacuum level puts them."}, "search": ["the learned potential PET-MAD, with D3's dispersion, relaxed 32 placings, and has a work of separation of 1.21 J/m² for this one", "CdAs₂O₆ ends, before relaxing and in one cell of its face, in AsO, O at 0.5 Å, CdO₂ at 0.9 Å, AsO at 1.5 Å", "Ba₂HfS₄ ends, before relaxing and in one cell of its face, in S, Ba at 0.3 Å, HfS₂ at 2.6 Å"], "other_endings": [], "bonding": "shortest distance across 2.25 Å (S–As, the film's atom first); contacts within 1.17 times their covalent radii and 0.7 Å of both atoms' shortest: S–As 2.1 per nm² at 2.25 Å, Ba–O 8.5 per nm² at 2.60–2.73 Å, S–Cd 2.1 per nm² at 2.61 Å", "structure": {"cell_A": [[4.844, 0.0, 0.0], [0.0, 9.705, 0.0], [0.0, 0.0, 56.0]], "symbols": "O As O O Cd O O As O O As O O Cd O O As O O As O O Cd O O As O O As O O Cd O O As O O As O O Cd O O As O O As O O Cd O O As O O As O O Cd O O As O O As O O Cd O O As O O As O O Cd O O As O S Ba Hf S S Ba S S Ba Hf S S Ba S S Ba Hf S S Ba S S Ba Hf S S Ba S S Ba Hf S S Ba S S Ba Hf S S Ba S", "substrate_atoms": 81, "positions_from_the_learned_potential_A": [[0.5, 5.21, 7.41], [0.31, 3.6, 8.1], [4.35, 2.3, 7.42], [3.32, 6.84, 8.13], [4.79, 0.38, 8.45], [1.75, 3.0, 8.65], [0.88, 7.8, 8.61], [4.8, 6.2, 8.92], [4.26, 4.43, 9.39], [2.99, 9.19, 9.45], [2.41, 7.42, 9.58], [1.48, 5.88, 9.91], [0.92, 0.79, 10.37], [2.41, 3.83, 10.53], [3.92, 6.79, 10.44], [3.36, 1.66, 10.88], [2.44, 0.09, 11.12], [1.81, 8.1, 11.22], [0.62, 3.01, 11.7], [0.01, 1.29, 11.87], [3.95, 9.41, 12.1], [3.34, 4.39, 12.47], [0.0, 7.33, 12.49], [1.53, 0.62, 12.64], [0.91, 5.28, 12.99], [4.84, 3.71, 13.26], [4.24, 1.99, 13.44], [3.02, 6.64, 13.78], [2.42, 4.92, 13.97], [1.51, 3.35, 14.24], [0.91, 8.0, 14.58], [2.42, 1.28, 14.67], [3.93, 4.25, 14.76], [3.33, 8.91, 15.1], [2.42, 7.34, 15.37], [1.82, 5.61, 15.55], [0.6, 0.56, 15.89], [0.0, 8.55, 16.07], [3.93, 6.98, 16.34], [3.33, 1.93, 16.68], [4.84, 4.9, 16.78], [1.51, 7.88, 16.87], [0.91, 2.83, 17.21], [4.84, 1.26, 17.48], [4.24, 9.24, 17.66], [3.02, 4.19, 18.0], [2.42, 2.47, 18.18], [1.51, 0.9, 18.45], [0.91, 5.55, 18.79], [2.42, 8.53, 18.88], [3.93, 1.8, 18.98], [3.33, 6.46, 19.32], [2.42, 4.89, 19.59], [1.82, 3.16, 19.77], [0.6, 7.82, 20.11], [0.0, 6.09, 20.29], [3.93, 4.52, 20.56], [3.31, 9.16, 20.89], [4.83, 2.46, 20.94], [1.52, 5.45, 21.09], [0.88, 0.38, 21.43], [4.83, 8.5, 21.68], [4.22, 6.8, 21.88], [3.0, 1.72, 22.17], [2.4, 0.01, 22.37], [1.49, 8.15, 22.68], [0.89, 3.11, 22.95], [2.48, 6.14, 23.2], [3.9, 9.04, 23.18], [3.34, 4.0, 23.42], [2.41, 2.46, 23.73], [1.83, 0.72, 23.97], [0.62, 5.42, 24.29], [4.82, 3.65, 24.45], [3.91, 2.05, 24.71], [3.17, 6.69, 25.4], [0.03, 0.01, 25.08], [1.51, 3.0, 25.23], [0.66, 7.75, 25.79], [4.74, 6.18, 25.74], [4.15, 4.29, 25.94], [0.28, 0.74, 48.59], [2.71, 3.17, 48.19], [0.28, 0.74, 46.05], [2.7, 0.74, 46.01], [0.29, 3.17, 46.01], [2.7, 3.17, 43.74], [0.28, 0.74, 43.44], [2.7, 3.17, 40.65], [0.28, 0.74, 40.35], [2.7, 3.17, 38.07], [0.28, 3.17, 38.07], [2.7, 0.74, 38.07], [0.28, 5.6, 35.8], [2.7, 3.17, 35.5], [0.28, 0.74, 32.7], [2.7, 3.17, 32.4], [0.27, 5.6, 30.23], [2.72, 5.56, 30.08], [0.28, 3.17, 30.12], [2.67, 3.0, 27.62], [0.88, 5.64, 27.69], [0.28, 5.59, 48.59], [2.71, 8.02, 48.19], [0.28, 5.59, 46.05], [2.7, 5.59, 46.01], [0.29, 8.02, 46.01], [2.7, 8.02, 43.74], [0.28, 5.6, 43.44], [2.7, 8.02, 40.65], [0.28, 5.6, 40.35], [2.7, 8.02, 38.07], [0.28, 8.02, 38.07], [2.7, 5.6, 38.07], [0.28, 0.74, 35.8], [2.7, 8.02, 35.5], [0.28, 5.6, 32.7], [2.7, 8.02, 32.4], [0.25, 0.74, 30.13], [2.67, 0.74, 30.13], [0.26, 8.02, 30.14], [2.55, 8.17, 27.6], [0.24, 0.77, 27.56]], "relaxed_positions_A": [[0.5, 5.21, 7.41], [0.31, 3.6, 8.1], [4.35, 2.3, 7.42], [3.32, 6.84, 8.13], [4.79, 0.38, 8.45], [1.75, 3.0, 8.65], [0.88, 7.8, 8.61], [4.8, 6.2, 8.92], [4.26, 4.43, 9.39], [2.99, 9.19, 9.45], [2.41, 7.42, 9.58], [1.48, 5.88, 9.91], [0.92, 0.79, 10.37], [2.41, 3.83, 10.53], [3.92, 6.79, 10.44], [3.36, 1.66, 10.88], [2.44, 0.09, 11.12], [1.81, 8.1, 11.22], [0.62, 3.01, 11.7], [0.01, 1.29, 11.87], [3.95, 9.41, 12.1], [3.34, 4.39, 12.47], [0.0, 7.33, 12.49], [1.53, 0.62, 12.64], [0.91, 5.28, 12.99], [4.84, 3.71, 13.26], [4.24, 1.99, 13.44], [3.02, 6.64, 13.78], [2.42, 4.92, 13.97], [1.51, 3.35, 14.24], [0.91, 8.0, 14.58], [2.42, 1.28, 14.67], [3.93, 4.25, 14.76], [3.33, 8.91, 15.1], [2.42, 7.34, 15.37], [1.82, 5.61, 15.55], [0.6, 0.56, 15.89], [0.0, 8.55, 16.07], [3.93, 6.98, 16.34], [3.33, 1.93, 16.68], [4.84, 4.9, 16.78], [1.51, 7.88, 16.87], [0.91, 2.83, 17.21], [4.84, 1.26, 17.48], [4.24, 9.24, 17.66], [3.02, 4.19, 18.0], [2.42, 2.47, 18.18], [1.51, 0.9, 18.45], [0.91, 5.55, 18.79], [2.42, 8.53, 18.88], [3.93, 1.8, 18.98], [3.33, 6.46, 19.32], [2.42, 4.89, 19.59], [1.82, 3.16, 19.77], [0.6, 7.82, 20.11], [0.0, 6.09, 20.29], [3.93, 4.52, 20.56], [3.32, 9.17, 20.88], [4.83, 2.46, 20.96], [1.52, 5.45, 21.09], [0.89, 0.37, 21.42], [4.83, 8.51, 21.68], [4.23, 6.8, 21.87], [3.0, 1.73, 22.17], [2.41, 0.02, 22.37], [1.5, 8.17, 22.68], [0.89, 3.12, 22.95], [2.49, 6.15, 23.22], [3.91, 9.04, 23.18], [3.34, 4.01, 23.41], [2.41, 2.47, 23.73], [1.83, 0.72, 23.96], [0.62, 5.43, 24.28], [4.83, 3.66, 24.45], [3.91, 2.06, 24.7], [3.17, 6.71, 25.39], [0.04, 0.02, 25.09], [1.5, 3.0, 25.22], [0.67, 7.75, 25.79], [4.74, 6.19, 25.74], [4.14, 4.31, 25.91], [0.29, 0.76, 48.62], [2.72, 3.18, 48.22], [0.29, 0.76, 46.08], [2.71, 0.76, 46.04], [0.29, 3.18, 46.04], [2.71, 3.19, 43.78], [0.29, 0.76, 43.48], [2.71, 3.19, 40.68], [0.29, 0.76, 40.38], [2.71, 3.19, 38.1], [0.29, 3.19, 38.1], [2.71, 0.76, 38.1], [0.29, 5.61, 35.83], [2.71, 3.19, 35.53], [0.29, 0.76, 32.73], [2.71, 3.19, 32.43], [0.28, 5.62, 30.27], [2.73, 5.59, 30.1], [0.28, 3.19, 30.16], [2.68, 3.03, 27.64], [0.84, 5.65, 27.71], [0.29, 5.61, 48.62], [2.72, 8.04, 48.22], [0.29, 5.61, 46.08], [2.71, 5.61, 46.04], [0.29, 8.04, 46.04], [2.71, 8.04, 43.78], [0.29, 5.61, 43.48], [2.71, 8.04, 40.68], [0.29, 5.61, 40.38], [2.71, 8.04, 38.1], [0.29, 8.04, 38.1], [2.71, 5.61, 38.1], [0.29, 0.76, 35.83], [2.71, 8.04, 35.53], [0.29, 5.61, 32.73], [2.71, 8.04, 32.43], [0.26, 0.76, 30.16], [2.68, 0.75, 30.15], [0.26, 8.04, 30.18], [2.57, 8.15, 27.63], [0.25, 0.78, 27.57]], "largest_force_eV_per_A": 0.09}, "run_times": ["structure search with the learned potential PET-MAD and D3 (123 atoms): 404 s on 16 vCPUs (AMD EPYC).", "r²SCAN+rVV10 potentials and edges of a bulk crystal in our DFT code, 2 runs (7 to 9 atoms): 6 to 10 s each on 16 vCPUs (AMD EPYC).", "HSE06 band edges of a bulk crystal in our DFT code, 2 runs (7 to 9 atoms): 9 to 12 s each on 16 vCPUs (AMD EPYC).", "r²SCAN+rVV10 relaxation of a slab in our DFT code, 3 runs (42 to 123 atoms): 32 to 377 s each on 16 vCPUs (AMD EPYC).", "r²SCAN+rVV10 single point of a slab in our DFT code, 3 runs (42 to 123 atoms): 32 to 157 s each on 16 vCPUs (AMD EPYC)."]}